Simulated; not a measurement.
{"formula": "Ba4Cu2O7", "space_group": "P2_1/c", "property": "elastic stiffness", "method": {"name": "r²SCAN, from the stresses under strains of about 1% with the atoms relaxed, at 0 K", "program": "dft", "known_error": "In our tests of r²SCAN on semiconductors and insulators without moments, the bulk modulus was typically 6% from the measured one (167 crystals), and the shear modulus 4%, mostly too high (57)."}, "notes": ["The constants are the independent ones, in Voigt's notation, with x along a and y in the plane of a and b.", "The first three moduli are a polycrystal's, as Hill's means of Reuss's and Voigt's bounds, and they give the sound speeds and the Debye temperature. The hydrostatic bulk modulus is a single crystal's, in the limit of zero pressure. The minimum conductivity is Cahill's estimate of what vibrations alone would carry in the same solid fully disordered, at high temperature, and isn't the crystal's.", "An elastically stable crystal can still have unstable vibrations.", "The remaining notes are on the crystal's structure and ground state.", "In our tests on oxides and fluorides of Cu or Ag that is beyond divalent, the gap in r²SCAN was typically 45 to 65% narrower than HSE06's, which may itself be too wide."], "structure": {"cell": {"a": 7.016, "b": 5.73, "c": 11.353, "beta": 113.91}, "sites": [["Ba", "4e", 0.2869, 0.2407, 0.9387], ["Ba", "4e", 0.2871, 0.7361, 0.7051], ["Cu", "4e", 0.0002, 0.7451, 0.3838], ["O", "2a", 0, 0, 0], ["O", "4e", -0.0001, 0.0201, 0.7232], ["O", "4e", 0.2938, 0.2399, 0.6851], ["O", "4e", 0.2943, 0.743, 0.9616]], "relaxed_in": "r²SCAN", "starting_structure": "a guess, made by putting other elements into another crystal's structure, and relaxing or resizing it with learned potentials"}, "values": {"bulk_modulus_GPa": 89.4, "shear_modulus_GPa": 42.6, "young_modulus_GPa": 110, "poisson_ratio": 0.29, "elastically_stable": true, "elastic_constants_GPa": {"C11": 164, "C12": 59.4, "C13": 70.0, "C22": 137, "C23": 53.7, "C33": 145, "C44": 46.9, "C55": 43.8, "C66": 37.6, "C15": 12.1, "C25": 2.6, "C35": -1.9, "C46": -5.0}, "density_g_per_cm3": 6.28, "hydrostatic_bulk_modulus_GPa": 88.7, "bulk_modulus_bounds_GPa": [88.7, 90.1], "shear_modulus_bounds_GPa": [42.0, 43.1], "universal_anisotropy_index": 0.15, "bulk_over_shear_modulus": 2.1, "young_moduli_along_x_y_z_GPa": [117, 108, 107], "linear_compressibilities_along_x_y_z_per_TPa": [2.89, 4.59, 3.8], "longitudinal_sound_speed_km_per_s": 4.83, "transverse_sound_speed_km_per_s": 2.6, "mean_sound_speed_km_per_s": 2.91, "debye_temperature_K": 343, "minimum_lattice_thermal_conductivity_W_per_m_K": 0.88}, "ground_state": {"method": "r²SCAN", "program": "dft", "energy_above_hull_meV_per_atom": 0, "magnetic_order": "none"}, "run_times": {"this_property": ["r²SCAN relaxation in a fixed cell for the elastic constants, 9 runs (26 atoms, 48 k-points): from 19 s to 28 s (both of those: 4 steps) on 16 vCPUs (AMD EPYC), summing to 3.5 min."]}}